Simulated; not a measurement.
{"series": "Guests on sites of N at the coherent twin boundary through the cations on (1 1 1) in rock-salt HfN", "what_changes": "the guest", "about": "These values are gathered from the members' own records, and the series may have further members that aren't given here. A pair of members is compared in the methods that have both. The methods disagree on it if two put it in opposite orders, each by more than any stated margin, and it's otherwise too close to tell if one is within that margin. Signs are counted likewise. A percentage is null where the mean size is within the margin. Agreement between methods doesn't show that they're right.", "quantities": [{"quantity": "the segregation energy on the site nearest the fault's middle, in eV", "methods_and_checks": ["Each energy is against a site far from the fault, and is negative where the fault binds the guest. r²SCAN relaxed a member in the DFT code, with plane waves and PAW, and any other functional is a single point on that structure, scaled to its own volume but for HSE06 and TASK. These segregation energies haven't been checked against measurements."], "members": [{"member": "a vacancy of N", "note": "The two farthest sites differ by 0.142 eV, or 95% of the largest energy near the fault, so the reference is that uncertain.", "r2SCAN": 0.107, "PBEsol": -0.08, "RPBE": -0.005}, {"member": "B on a site of N", "note": "The two farthest sites differ by 0.075 eV, or 41% of the largest energy near the fault, so the reference is that uncertain.", "r2SCAN": 0.181, "PBEsol": 0.079, "RPBE": 0.124}, {"member": "C on a site of N", "note": "The two farthest sites differ by 0.045 eV, or 28% of the largest energy near the fault, so the reference is that uncertain.", "r2SCAN": 0.159, "PBEsol": 0.103, "RPBE": 0.13}, {"member": "O on a site of N", "note": "The two farthest sites differ by 0.108 eV, or 196% of the largest energy near the fault, so the reference is that uncertain.", "r2SCAN": -0.055, "PBEsol": -0.107, "RPBE": -0.067}, {"member": "F on a site of N", "note": "The two farthest sites differ by 0.203 eV, or 655% of the largest energy near the fault, so the reference is that uncertain.", "r2SCAN": 0.031, "PBEsol": -0.047, "RPBE": -0.004}, {"member": "Si on a site of N", "note": "The two farthest sites differ by 0.056 eV, or 15% of the largest energy near the fault, so the reference is that uncertain.", "r2SCAN": -0.366, "PBEsol": -0.399, "RPBE": -0.375}, {"member": "Cl on a site of N", "note": "The two farthest sites differ by 0.166 eV, or 97% of the largest energy near the fault, so the reference is that uncertain.", "r2SCAN": -0.171, "PBEsol": -0.248, "RPBE": -0.178}], "agreement": {"margin": 0.01, "all methods": {"on_each_member's_sign": {"agree": 5, "disagree": 2}, "on_each_pair's_order": {"agree": 19, "disagree": 2}}, "PBEsol against r2SCAN": {"on_each_member's_sign": {"agree": 5, "disagree": 2}, "on_each_pair's_order": {"agree": 19, "disagree": 2}, "mean_difference": -0.0836, "mean_absolute_difference_as_percent_of_the_mean_size": 54.7, "mean_absolute_difference_in_changes_between_members_as_percent_of_their_mean_size": 23.7}, "RPBE against r2SCAN": {"on_each_member's_sign": {"agree": 5, "disagree": 0, "too_close_to_tell": 2}, "on_each_pair's_order": {"agree": 19, "disagree": 0, "too_close_to_tell": 2}, "mean_difference": -0.0373, "mean_absolute_difference_as_percent_of_the_mean_size": 24.4, "mean_absolute_difference_in_changes_between_members_as_percent_of_their_mean_size": 17.6}}}, {"quantity": "the segregation energy on the next site, 3.9 Å from the fault's middle, in eV", "methods_and_checks": ["Each energy is against a site far from the fault, and is negative where the fault binds the guest. r²SCAN relaxed a member in the DFT code, with plane waves and PAW, and any other functional is a single point on that structure, scaled to its own volume but for HSE06 and TASK. These segregation energies haven't been checked against measurements."], "members": [{"member": "a vacancy of N", "note": "The two farthest sites differ by 0.142 eV, or 95% of the largest energy near the fault, so the reference is that uncertain.", "r2SCAN": 0.149, "PBEsol": 0.006, "RPBE": 0.072}, {"member": "B on a site of N", "note": "The two farthest sites differ by 0.075 eV, or 41% of the largest energy near the fault, so the reference is that uncertain.", "r2SCAN": -0.023, "PBEsol": -0.055, "RPBE": -0.035}, {"member": "C on a site of N", "note": "The two farthest sites differ by 0.045 eV, or 28% of the largest energy near the fault, so the reference is that uncertain.", "r2SCAN": -0.026, "PBEsol": -0.031, "RPBE": -0.025}, {"member": "O on a site of N", "note": "The two farthest sites differ by 0.108 eV, or 196% of the largest energy near the fault, so the reference is that uncertain.", "r2SCAN": 0.01, "PBEsol": 0.031, "RPBE": 0.007}, {"member": "F on a site of N", "note": "The two farthest sites differ by 0.203 eV, or 655% of the largest energy near the fault, so the reference is that uncertain.", "r2SCAN": -0.007, "PBEsol": 0.003, "RPBE": -0.015}, {"member": "Si on a site of N", "note": "The two farthest sites differ by 0.056 eV, or 15% of the largest energy near the fault, so the reference is that uncertain.", "r2SCAN": 0.005, "PBEsol": -0.035, "RPBE": -0.017}, {"member": "Cl on a site of N", "note": "The two farthest sites differ by 0.166 eV, or 97% of the largest energy near the fault, so the reference is that uncertain.", "r2SCAN": 0.057, "PBEsol": 0.065, "RPBE": 0.041}], "agreement": {"margin": 0.01, "all methods": {"on_each_member's_sign": {"agree": 3, "disagree": 0, "too_close_to_tell": 4}, "on_each_pair's_order": {"agree": 13, "disagree": 3, "too_close_to_tell": 5}}, "PBEsol against r2SCAN": {"on_each_member's_sign": {"agree": 3, "disagree": 0, "too_close_to_tell": 4}, "on_each_pair's_order": {"agree": 14, "disagree": 3, "too_close_to_tell": 4}, "mean_difference": -0.0259, "mean_absolute_difference_as_percent_of_the_mean_size": 93.5, "mean_absolute_difference_in_changes_between_members_as_percent_of_their_mean_size": 90.0}, "RPBE against r2SCAN": {"on_each_member's_sign": {"agree": 4, "disagree": 0, "too_close_to_tell": 3}, "on_each_pair's_order": {"agree": 16, "disagree": 0, "too_close_to_tell": 5}, "mean_difference": -0.0196, "mean_absolute_difference_as_percent_of_the_mean_size": 50.2, "mean_absolute_difference_in_changes_between_members_as_percent_of_their_mean_size": 39.9}}}]}